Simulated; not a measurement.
{"formula": "RbSbP2S6", "space_group": "P2_1", "property": "band gap", "method": {"name": "HSE06, without phonons or spin–orbit coupling, but for the values that name the coupling", "program": "dft", "known_error": "In our tests on 150 semiconductors to which it gave 1 to 4 eV, HSE06 missed the measured gap by 0.3 eV on average, and was up to about 1 eV too narrow in ionic ones."}, "notes": ["The change that spin–orbit coupling makes to the gap is from HSE06 made self-consistent with it.", "In our tests on 16 gaps under 4 eV, HSE06 with the coupling was 0.2 eV narrower than measured on average, and it can be 1 eV narrower in an ionic crystal.", "Coordinates of k are in the reciprocal axes of the conventional cell."], "structure": {"cell": {"a": 6.716, "b": 7.662, "c": 9.858, "beta": 92.02}, "sites": [["Rb", "2a", 0.205, 0, 0.004], ["Sb", "2a", 0.3102, 0.2796, 0.485], ["P", "2a", 0.1946, 0.7012, 0.3305], ["P", "2a", 0.288, 0.4775, 0.201], ["S", "2a", 0.0666, 0.2886, 0.7445], ["S", "2a", 0.0811, 0.2947, 0.2421], ["S", "2a", 0.1746, 0.587, 0.5207], ["S", "2a", 0.3094, 0.5536, 0.0118], ["S", "2a", 0.4127, 0.8881, 0.3274], ["S", "2a", 0.4545, 0.9001, 0.6947]], "relaxed_in": "r²SCAN+rVV10", "starting_structure": "a guess, made by putting other elements into another crystal's structure, and relaxing or resizing it with learned potentials"}, "values": {"band_gap_eV": 3.13, "gap_type": "direct", "valence_top_at": "zone-boundary point k = (0.5, 0, 0)", "conduction_bottom_at": "zone-boundary point k = (0.5, 0, 0)", "least_direct_gap_eV": 3.13, "band_gap_with_spin_orbit_eV": 3.07, "gap_type_with_spin_orbit": "indirect, but nearly direct", "least_direct_gap_with_spin_orbit_eV": 3.09}, "ground_state": {"method": "r²SCAN+rVV10", "program": "dft", "energy_above_hull_meV_per_atom": 0, "band_gap_eV": 2.51, "band_gap_with_spin_orbit_eV": 2.47, "magnetic_order": "none"}, "run_times": {"this_property": ["HSE06 single point with band energies (20 atoms, 24 k-points, bands at 5 k-points): 26 s on 32 vCPUs (Intel Xeon).", "HSE06 single point with band energies (20 atoms, 8 k-points, bands at 1 k-point): 16 s on 16 vCPUs (Intel Xeon).", "HSE06+SOC single point with band energies (20 atoms, 8 k-points, bands at 1 k-point): 56 s on 32 vCPUs (Intel Xeon).", "Together these used 48 vCPU-minutes."]}}